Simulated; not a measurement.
{"series": "Single impacts of Ar at 15 eV on a monolayer of WSe₂, along the normal", "what_changes": "the aim", "about": "These values are gathered from the members' own records, and the series may have further members that aren't given here. A pair of members is compared in the methods that have both. The methods disagree on it if two put it in opposite orders, each by more than any stated margin, and it's otherwise too close to tell if one is within that margin. Signs are counted likewise. A percentage is null where the mean size is within the margin. Agreement between methods doesn't show that they're right.", "quantities": [{"quantity": "the share of its energy that the projectile takes away, in %", "methods_and_checks": ["Each value is from one trajectory of a neutral atom into a slab at rest, by Born–Oppenheimer dynamics in VASP in the functional that is named. It hasn't been checked against measurements. The periodic cells are small, which can change what leaves and the damage. Such cells were tested against much larger ones with Ar, on a learned potential. Where either cell lost an atom off its top, both lost as many in about 70%. The counts of broken bonds differed by 28% of their mean. Bonds are judged by distance."], "members": [{"member": "a point 0.1 Å from the highest W atom", "note": "In r²SCAN: The Ar is reflected, and keeps 5.21 eV (34.7% of its energy). Nothing else leaves within 266 fs. No bond is left broken or new.", "r²SCAN": 34.7}, {"member": "a point 0.1 Å from the highest atom, which is Se", "note": "In r²SCAN: The Ar is reflected, and keeps 2.54 eV (17.0% of its energy). Nothing else leaves within 693 fs. No bond is left broken or new.", "r²SCAN": 17.0}, {"member": "point 1 of an evenly scattered sequence", "note": "In r²SCAN: The Ar is reflected, and keeps 4.50 eV (30.0% of its energy). Nothing else leaves within 185 fs. No bond is left broken or new.", "r²SCAN": 30.0}]}, {"quantity": "the projectile's greatest depth beneath the host's highest atom, in Å", "methods_and_checks": ["Each value is from one trajectory of a neutral atom into a slab at rest, by Born–Oppenheimer dynamics in VASP in the functional that is named. It hasn't been checked against measurements."], "members": [{"member": "a point 0.1 Å from the highest W atom", "r²SCAN": -0.74}, {"member": "a point 0.1 Å from the highest atom, which is Se", "r²SCAN": -1.53}, {"member": "point 1 of an evenly scattered sequence", "r²SCAN": -1.42}]}, {"quantity": "the greatest kinetic energy of any of the slab's atoms, in eV", "methods_and_checks": ["Each value is from one trajectory of a neutral atom into a slab at rest, by Born–Oppenheimer dynamics in VASP in the functional that is named. It hasn't been checked against measurements."], "members": [{"member": "a point 0.1 Å from the highest W atom", "r²SCAN": 1.62}, {"member": "a point 0.1 Å from the highest atom, which is Se", "r²SCAN": 7.48}, {"member": "point 1 of an evenly scattered sequence", "r²SCAN": 6.15}]}, {"quantity": "the potential energy at the step with the greatest force on the projectile, in eV", "methods_and_checks": ["Single points in VASP on structures from one r²SCAN trajectory for each member, counted from the slab at rest and the projectile far away. All the methods share those structures, and what an impact leaves is partly chance, so their agreement doesn't make a jump between members a trend. No such energy has been checked against a measurement."], "members": [{"member": "a point 0.1 Å from the highest W atom", "r²SCAN": 11.22, "r²SCAN+rVV10": 11.04, "PBEsol": 10.23, "RPBE": 11.58}, {"member": "a point 0.1 Å from the highest atom, which is Se", "r²SCAN": 10.45, "r²SCAN+rVV10": 10.3, "PBEsol": 9.86, "RPBE": 10.77}, {"member": "point 1 of an evenly scattered sequence", "r²SCAN": 9.66, "r²SCAN+rVV10": 9.5, "PBEsol": 9.08, "RPBE": 10.01, "HSE06": 9.73}], "agreement": {"margin": 0.2, "all methods": {"on_each_member's_sign": {"agree": 3, "disagree": 0}, "on_each_pair's_order": {"agree": 3, "disagree": 0}}, "r²SCAN+rVV10 against r²SCAN": {"on_each_member's_sign": {"agree": 3, "disagree": 0}, "on_each_pair's_order": {"agree": 3, "disagree": 0}, "mean_difference": -0.163, "mean_absolute_difference_as_percent_of_the_mean_size": 1.6, "mean_absolute_difference_in_changes_between_members_as_percent_of_their_mean_size": 1.9}, "PBEsol against r²SCAN": {"on_each_member's_sign": {"agree": 3, "disagree": 0}, "on_each_pair's_order": {"agree": 3, "disagree": 0}, "mean_difference": -0.72, "mean_absolute_difference_as_percent_of_the_mean_size": 6.9, "mean_absolute_difference_in_changes_between_members_as_percent_of_their_mean_size": 26.3}, "RPBE against r²SCAN": {"on_each_member's_sign": {"agree": 3, "disagree": 0}, "on_each_pair's_order": {"agree": 3, "disagree": 0}, "mean_difference": 0.343, "mean_absolute_difference_as_percent_of_the_mean_size": 3.3, "mean_absolute_difference_in_changes_between_members_as_percent_of_their_mean_size": 2.6}}}]}